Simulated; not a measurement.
{"formula": "LuCm3V4O16", "space_group": "C222", "property": "magnetic ground state among collinear orders", "method": {"name": "r²SCAN", "program": "dft", "known_error": "On compounds of Ce, Yb and the actinides in our tests, it told rightly whether a magnet has a net moment or is an antiferromagnet in 29 of 41, and gave moments to 30 of 43 that have no magnetic order."}, "notes": ["The moments are spins alone, and a site's is that within a sphere whose radius is about 0.4 of its atom's shortest bond.", "A label such as Cm1 counts that element's sites, in the structure's order.", "The values with spin–orbit coupling rest on a further run, with no atom moved and the spins started along c. All the others leave it out.", "Nearly all the compounds of Cm from which the hull is built are copies of like elements' compounds, so a missing competing phase is likelier than usual.", "The gap in r²SCAN is typically 20 to 30% too narrow, by our tests.", "With spin–orbit coupling a gap in r²SCAN is usually too narrow, so it needn't be nearer the real one than the gap without."], "caution": "Some of these results are doubtful; see the notes after them.", "values": {"magnetic_order": "ferrimagnetic", "kind_of_order_is_decided_in_this_method": false, "net_moment_μB_per_formula_unit": 7.0, "magnetisation_T": 0.25, "site_moments_μB": {"Cm1": -6.46, "Cm2": 6.39, "V1": 0.03}, "with_spin_orbit": {"sizes_of_spin_moments_μB": {"Cm": 6.23}, "net_spin_moment_μB_per_formula_unit": 6.83}, "without_it_on_the_same_k_points": {"sizes_of_spin_moments_μB": {"Cm": 6.42}, "net_spin_moment_μB_per_formula_unit": 7.0}, "list_of_orders": [{"order": "spins opposed in all of the Cm1–Cm2 pairs at 3.98 Å, all of the Cm2–Cm2 pairs at 5.96 Å and none at 6.10 Å", "energy_meV_per_magnetic_atom": -8.2}, {"order": "the ground state's order (spins opposed in all of the Cm1–Cm2 pairs at 3.98 Å, none of the Cm2–Cm2 pairs at 5.96 Å and none at 6.10 Å)", "energy_meV_per_magnetic_atom": -8.1}, {"order": "spins opposed in 3/4 of the Cm1–Cm2 pairs at 3.98 Å, half of the Cm2–Cm2 pairs at 5.96 Å and half at 6.10 Å", "energy_meV_per_magnetic_atom": -6.2}, {"order": "parallel spins", "energy_meV_per_magnetic_atom": 0}]}, "structure": {"cell": {"a": 6.365, "b": 10.205, "c": 10.245}, "sites": [["Lu", "2a", 0, 0, 0], ["Cm", "2c", 0.5, 0, 0.5], ["Cm", "4k", 0.25, 0.25, 0.246], ["V", "2b", 0, 0.5, 0], ["V", "2d", 0, 0, 0.5], ["V", "4k", 0.25, 0.25, 0.7587], ["O", "8l", 0.0816, 0.1557, 0.8495], ["O", "8l", 0.0816, 0.3407, 0.6654], ["O", "8l", 0.1705, 0.0916, 0.4092], ["O", "8l", 0.1755, 0.4107, 0.0895]], "relaxed_in": "r²SCAN", "starting_structure": "a guess, made by putting other elements into another crystal's structure, with its cell estimated from like compounds, by learned potentials and a fit to DFT's volumes"}, "ground_state": {"method": "r²SCAN", "program": "dft", "energy_above_hull_meV_per_atom": 6}, "notes_on_the_results": {"notes": ["By their coarse meshes of k-points, the list's energies can be several meV off.", "The magnetic order is undecided, since the lowest states are too close to rank with confidence. One of them has opposed spins and no net moment, and the values are for another. Spins are opposed in all of the Cm1–Cm2 pairs at 3.98 Å.", "No state is clearly lower than this one, of those found from 11 collinear starts. The list's distances and energies, per Cm, are from rougher runs with fewer k-points, on the structure relaxed from parallel spins. With the full k-points, and relaxed only where that promised a gain, this state lies 8.1 meV per Cm below parallel spins. Relaxing this order promised next to no gain, so its structure is the one to which the parallel start relaxed. The list leaves out further states, from −4.2 up."]}}